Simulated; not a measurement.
{"property": "nucleation of a metal on a surface: a small cluster, flat against heaped", "metal": "W", "atoms": 2, "substrate": "monolayer WS₂", "series": ["W clusters on monolayer WS₂, by the number of atoms", "Clusters of 2 atoms on monolayer WS₂, by the metal", "Clusters of 2 W atoms, by the substrate"], "slab": "It's one free-standing layer. Its cell has 48 atoms.", "method": "Plane-wave PAW DFT, with a dipole correction, a 2×2 k-mesh and 0.03 eV of Gaussian smearing, from which the energies are extrapolated to none. r²SCAN+rVV10 (cutoff 450 eV) chose the structures. PBEsol (420 eV) and rev-vdW-DF2 (420 eV) relaxed those again wherever they give a value, with no wider search. Each of these has its own lattice constant. HSE06+D3(BJ) (420 eV) gives single points on r²SCAN+rVV10's structures. In the DFT code each final energy had a search for lower electronic states with collinear spins, which doesn't try every magnetic order. There is no spin–orbit, zero-point or thermal term, and no vibrations were calculated. The free atom is in each method's lowest state, which needn't be the real atom's.", "search": "The learned potentials PET-MAD-S v1.6.0 and PET-OMat-S v1.0.0 (with D3) and a third one relaxed 350 random, grown and altered starts, and any that split or came within 4.3 Å of its periodic image was dropped. r²SCAN+rVV10 at 450 eV on a 1×1 k-mesh shifted off Γ began to relax 19 of their low structures, and went on with 9, of which 5 had the full settings. A potential also chose some of the relaxations' steps, but every structure here ends on DFT's own forces (at most 0.06 eV/Å, or 0.08 in the other relaxed methods).", "definitions": "A cluster is heaped if an atom sits on top of others, or stands over 1.2 Å above one and clearly further from the slab, so an upright one counts. Any other is called flat, and can be tilted, puckered or even three-dimensional. Either may be a saddle. One under which a bond of the slab has parted counts apart, as reacted. Reactions, alloying and defects weren't searched for. But for their difference, the energies are of the lower of flat and heaped, and a positive binding is a gain.", "known_errors": "This method missed our own marks against measurements. In r²SCAN+rVV10, dimers' binding on metals had a median error of 47% (0.09 eV; always guessing the measured median gives 34%), too strong in 6 of 14, with the right sign in 10 of 11 changes over 0.1 eV. Lone atoms' binding, nearly all on metals, had a median error of 26% (0.53 eV; always guessing the measured median gives 15%), too strong in 21 of 26, with the right sign in 48 of 62 changes over 0.1 eV. Whether the flat cluster of six is the lower gave the observed wetting in 50 of 59 pairs, and wrongly said 'wets' in 9 and 'does not wet' in 0, while guessing that metals alone are wetted gets 50. No nitride, silica or passivated face was among these. A search of twice the effort from another seed, on 25 random pairs of this sort, ended over 0.1 eV lower for 8 of 129 structures and as much higher for 1 (by at most 1.2 eV, or 11% of that one's binding against free atoms). It found 6 forms that the first hadn't, and missed 3. With a denser mesh (and a metal one layer thicker) or a wider sheet, the binding per atom of 12 clusters of four against free atoms moved by at most 0.09 eV (2%). Heaped less flat moved by at most 0.11 eV (10% of its mean size), but for one case whose new search missed the lowest heap, by 2.0 eV.", "doubts": ["Some of these results are doubtful; see the notes after them."], "energies_eV": {"heaped less flat, for the whole cluster (positive if flat is lower)": {"r²SCAN+rVV10": 0.14, "HSE06+D3(BJ)": 0.23}, "binding per atom, against lone adatoms": {"r²SCAN+rVV10": 1.43, "HSE06+D3(BJ)": 1.37}, "binding of the last atom, against a lone adatom": {"r²SCAN+rVV10": 2.86, "HSE06+D3(BJ)": 2.75}, "energy per atom over the bulk metal": {"r²SCAN+rVV10": 5.5}, "binding per atom, against free atoms": {"r²SCAN+rVV10": 2.85, "HSE06+D3(BJ)": 2.94}}, "agreement_on_the_sign": {"heaped less flat, for the whole cluster (positive if flat is lower)": "all 2 methods agree", "binding per atom, against lone adatoms": "all 2 methods agree"}, "changes_of_form": ["In PBEsol the flat cluster reacted with the surface.", "In rev-vdW-DF2 the flat cluster reacted with the surface."], "reacted_over_the_lowest_intact_in_r²SCAN+rVV10_eV": -4.24, "structures_in_r²SCAN+rVV10": {"surface_cell_ang": [[12.68, 0.0], [6.34, 10.98]], "flat": {"shape": "a line", "raised_atoms": 0, "distances_between_neighbours_ang": [2.4], "each_atom's_nearest_in_the_slab_ang": ["S 2.22, S 2.34", "S 2.22, S 2.34"], "heights_over_the_clean_slab's_highest_atom_but_H_ang": [1.46, 1.46], "largest_move_of_a_slab_atom_but_H_ang": 0.28, "bader_charge_e": 1.27, "atoms'_Hirshfeld_moments_muB": [1.6, -1.6], "moment_of_the_cell_muB": 0.0, "highest_filled_and_lowest_empty_level_on_the_mesh_from_the_vacuum_eV": [-4.78, -4.24], "binding_within_the_cluster_lifted_off_and_frozen_eV": 3.22, "binding_of_that_frozen_cluster_to_the_slab_eV": 2.48, "distance_to_its_periodic_image_ang": 10.3, "atoms_from_its_middle_ang": ["W 0.60 -1.04 0.00", "W -0.60 1.04 0.00"], "nearest_slab_atoms_ang": ["S -1.10 -0.63 -1.37", "S 0.82 2.28 -1.38", "S 2.39 -0.43 -1.38", "S -2.45 2.24 -1.43", "S 0.71 -3.24 -1.43", "W -0.84 1.34 -3.02", "W 0.74 -1.40 -3.02"]}, "heaped": {"shape": "a line", "raised_atoms": 1, "distances_between_neighbours_ang": [2.2], "each_atom's_nearest_in_the_slab_ang": ["S 4.18", "S 2.44, S 2.45, S 2.45"], "heights_over_the_clean_slab's_highest_atom_but_H_ang": [3.8, 1.6], "largest_move_of_a_slab_atom_but_H_ang": 0.08, "bader_charge_e": 0.55, "atoms'_Hirshfeld_moments_muB": [2.6, -1.5], "moment_of_the_cell_muB": 0.0, "highest_filled_and_lowest_empty_level_on_the_mesh_from_the_vacuum_eV": [-4.71, -3.67], "binding_within_the_cluster_lifted_off_and_frozen_eV": 3.71, "binding_of_that_frozen_cluster_to_the_slab_eV": 1.85, "distance_to_its_periodic_image_ang": 12.7, "atoms_from_its_middle_ang": ["W -0.02 0.01 1.10", "W 0.02 -0.01 -1.10"], "nearest_slab_atoms_ang": ["S -1.62 0.94 -2.65", "S 0.02 -1.91 -2.65", "S 1.66 0.93 -2.64", "W 0.02 -0.01 -4.22"]}, "reacted": {"shape": "a line", "distances_between_neighbours_ang": [2.28], "each_atom's_nearest_in_the_slab_ang": ["S 2.51, W 2.67, W 2.67, S 2.70, S 2.70", "S 2.24, S 2.41, S 2.42"], "heights_over_the_clean_slab's_highest_atom_but_H_ang": [0.35, 1.37], "slab_bonds_parted": {"S–W": 3}, "largest_move_of_a_slab_atom_but_H_ang": 2.85, "bader_charge_e": 1.6, "atoms'_Hirshfeld_moments_muB": [0.0, 0.0], "moment_of_the_cell_muB": 0.0, "highest_filled_and_lowest_empty_level_on_the_mesh_from_the_vacuum_eV": [-5.07, -4.13], "distance_to_its_periodic_image_ang": 11.0, "atoms_from_its_middle_ang": ["W 0.00 -1.02 -0.51", "W 0.00 1.02 0.51"], "nearest_slab_atoms_ang": ["S -0.01 -0.67 1.98", "S -1.58 2.20 -0.88", "S 1.58 2.20 -0.88", "W -1.61 -1.42 -2.60", "W 1.61 -1.42 -2.60", "S -1.54 -3.19 -0.93", "S 1.54 -3.19 -0.93", "W 0.00 1.22 -2.43", "S -3.13 -0.52 -0.95", "S 3.13 -0.51 -0.95"]}}, "states_in_HSE06+D3(BJ)": {"flat": {"moment_of_the_cell_muB": 0.0, "highest_filled_and_lowest_empty_level_on_the_mesh_from_the_vacuum_eV": [-4.83, -3.91]}, "heaped": {"moment_of_the_cell_muB": 0.0, "highest_filled_and_lowest_empty_level_on_the_mesh_from_the_vacuum_eV": [-4.87, -3.51]}, "clean slab": {"band_edges_from_the_vacuum_on_a_3x3_mesh_through_Gamma_eV": [-6.12, -3.79]}, "D3's_part_of_heaped_less_flat_which_can_jump_with_coordination_eV": 0.47}, "lone_adatom": {"binding_against_the_free_atom_eV": {"r²SCAN+rVV10": 1.42, "HSE06+D3(BJ)": 1.57}, "in_r²SCAN+rVV10": {"each_atom's_nearest_in_the_slab_ang": ["S 2.42, S 2.42, S 2.42"], "heights_over_the_clean_slab's_highest_atom_but_H_ang": [1.55], "largest_move_of_a_slab_atom_but_H_ang": 0.1, "bader_charge_e": 0.62, "atoms'_Hirshfeld_moments_muB": [4.0], "moment_of_the_cell_muB": 6.0, "highest_filled_and_lowest_empty_level_on_the_mesh_from_the_vacuum_eV": [-4.81, -4.06]}}, "free_atom's_unpaired_electrons": {"r²SCAN+rVV10": 6.0, "PBEsol": 6.0, "rev-vdW-DF2": 6.0, "HSE06+D3(BJ)": 6.0}, "bulk_metal_cohesive_energy_eV": {"r²SCAN+rVV10": 8.35, "PBEsol": 9.14, "rev-vdW-DF2": 8.73}, "clean_slab_in_r²SCAN+rVV10": {"band_edges_from_the_vacuum_on_a_3x3_mesh_through_Gamma_eV": [-5.95, -3.98]}, "notes_on_the_results": {"doubts": ["The lone adatom is only metastable. A separate search found one that stretches or opens a bond of the surface, and is more strongly bound by 2.62 eV in r²SCAN+rVV10 (65% of its binding).", "With 2 W a reacted structure lies lower in r²SCAN+rVV10, so the intact ones that the energies use are only metastable."]}, "run_times": ["relaxations with a learned potential, and not DFT, 6 runs (49 to 50 atoms): 1 to 13 s each on one shared H100.", "search for a cluster's structures on the learned potential PET-MAD-S v1.6.0, 2 runs (49 to 50 atoms): 61 to 124 s each on 8 vCPUs (Intel Xeon).", "search for a cluster's structures on the learned potential PET-OMat-S v1.0.0, 2 runs (49 to 50 atoms): 120 to 125 s each on 8 vCPUs (AMD EPYC, Intel Xeon).", "r²SCAN+rVV10 points of a first look at a cluster, in the DFT code, 11 runs (49 to 50 atoms): 78 to 1,240 s each on 8 vCPUs (AMD EPYC, Intel Xeon).", "r²SCAN+rVV10 points of a first look at a cluster (first steps chosen on PET-MAD-S v1.6.0, corrected to them), in the DFT code, 8 runs (49 to 50 atoms): 135 to 1,127 s each on 8 vCPUs (AMD EPYC, Intel Xeon).", "r²SCAN+rVV10 points of a first look at a cluster (first steps chosen on PET-OMat-S v1.0.0, corrected to them), in the DFT code, 7 runs (49 to 50 atoms): 98 to 1,132 s each on 8 vCPUs (AMD EPYC, Intel Xeon).", "r²SCAN+rVV10 points that relax a cluster (first steps chosen on PET-OMat-S v1.0.0, corrected to them), in the DFT code, 3 runs (49 to 50 atoms): 44 to 220 s each on 8 vCPUs (AMD EPYC, Intel Xeon).", "r²SCAN+rVV10 points that relax a cluster, in the DFT code, 4 runs (49 to 50 atoms): 141 to 926 s each on 8 vCPUs (AMD EPYC, Intel Xeon).", "r²SCAN+rVV10 points that relax a cluster (first steps chosen on PET-MAD-S v1.6.0, corrected to them), in the DFT code, 4 runs (50 atoms): 80 to 302 s each on 8 vCPUs (AMD EPYC, Intel Xeon).", "r²SCAN+rVV10 points that relax a cluster, with the search for lower states (first steps chosen on PET-OMat-S v1.0.0, corrected to them), in the DFT code, 2 runs (49 to 50 atoms): 410 to 494 s each on 16 vCPUs (Intel Xeon).", "r²SCAN+rVV10 points that relax a cluster, with the search for lower states, in the DFT code, 2 runs (50 atoms): 453 to 460 s each on 16 vCPUs (AMD EPYC, Intel Xeon).", "r²SCAN+rVV10 points that relax a cluster, with the search for lower states (first steps chosen on PET-MAD-S v1.6.0, corrected to them), in the DFT code, 2 runs (50 atoms): 432 to 461 s each on 16 vCPUs (Intel Xeon).", "PBEsol points that relax a cluster, with the search for lower states (first steps chosen on PET-OMat-S v1.0.0, corrected to them), in the DFT code, 2 runs (49 to 50 atoms): 91 to 414 s each on 16 vCPUs (AMD EPYC, Intel Xeon).", "rev-vdW-DF2 points that relax a cluster, with the search for lower states (first steps chosen on PET-OMat-S v1.0.0, corrected to them), in the DFT code, 2 runs (49 to 50 atoms): 112 to 462 s each on 16 vCPUs (AMD EPYC, Intel Xeon 6975P-C).", "rev-vdW-DF2 points that relax a cluster, with the search for lower states, in the DFT code, 2 runs (50 atoms): 200 to 496 s each on 16 vCPUs (Intel Xeon).", "HSE06+D3(BJ) single point of a cluster on its slab, with the search for lower states, in the DFT code, 3 runs (49 to 50 atoms): 1,000 to 2,340 s each on 32 vCPUs (AMD EPYC, Intel Xeon).", "r²SCAN+rVV10 single points of a cluster lifted off its slab, with the search for lower states, in the DFT code, 2 runs (2 atoms): 120 to 148 s each on 8 vCPUs (AMD EPYC, Intel Xeon).", "PBEsol points that relax a cluster, with the search for lower states (first steps chosen on PET-MAD-S v1.6.0, corrected to them), in the DFT code (50 atoms): 145 s on 16 vCPUs (AMD EPYC).", "rev-vdW-DF2 points that relax a cluster, with the search for lower states (first steps chosen on PET-MAD-S v1.6.0, corrected to them), in the DFT code (50 atoms): 385 s on 16 vCPUs (AMD EPYC 9755).", "r²SCAN+rVV10 scan of a sheet's lattice constant in the DFT code (3 atoms): 13 s on 8 vCPUs (AMD EPYC).", "r²SCAN+rVV10 relaxation of a clean slab (48 atoms): 75 s on 16 vCPUs (AMD EPYC).", "test of whether clusters break a slab's bonds, on the learned potential PET-MAD-S v1.6.0 (52 atoms): 168 s on 4 vCPUs (AMD EPYC).", "test of whether clusters break a slab's bonds, on the learned potential PET-OMat-S v1.0.0 (52 atoms): 106 s on 4 vCPUs (AMD EPYC).", "drawing of a cluster's random starts, 14 runs (49 to 54 atoms): 1 to 4 s each on 4 vCPUs (AMD EPYC, Intel Xeon).", "PBEsol scan of a sheet's lattice constant in the DFT code (3 atoms): 12 s on 8 vCPUs (AMD EPYC).", "PBEsol relaxation of a clean slab, 2 runs (48 atoms): 8 to 68 s each on 16 vCPUs (AMD EPYC).", "rev-vdW-DF2 scan of a sheet's lattice constant in the DFT code (3 atoms): 23 s on 8 vCPUs (AMD EPYC).", "rev-vdW-DF2 relaxation of a clean slab, 2 runs (48 atoms): 11 to 86 s each on 16 vCPUs (AMD EPYC, Intel Xeon).", "r²SCAN+rVV10 single point of a clean slab, with the search for lower states, in the DFT code (48 atoms): 66 s on 16 vCPUs (AMD EPYC).", "r²SCAN+rVV10 states of a free atom in the DFT code (1 atoms): 31 s on 8 vCPUs (AMD EPYC).", "r²SCAN+rVV10 relaxation of a bulk metal in the DFT code (1 atoms): 9 s on 8 vCPUs (AMD EPYC).", "r²SCAN+rVV10 single point of a clean slab, for its band edges, in the DFT code (48 atoms): 8 s on one H200.", "PBEsol single point of a clean slab, with the search for lower states, in the DFT code (48 atoms): 32 s on 16 vCPUs (AMD EPYC).", "PBEsol states of a free atom in the DFT code (1 atoms): 13 s on 8 vCPUs (AMD EPYC).", "PBEsol relaxation of a bulk metal in the DFT code (1 atoms): 8 s on 8 vCPUs (AMD EPYC).", "rev-vdW-DF2 single point of a clean slab, with the search for lower states, in the DFT code (48 atoms): 40 s on 16 vCPUs (AMD EPYC).", "rev-vdW-DF2 states of a free atom in the DFT code (1 atoms): 30 s on 8 vCPUs (AMD EPYC).", "rev-vdW-DF2 relaxation of a bulk metal in the DFT code (1 atoms): 12 s on 8 vCPUs (AMD EPYC).", "HSE06+D3(BJ) single point of a clean slab, with the search for lower states, in the DFT code (48 atoms): 23 s on one H200.", "HSE06+D3(BJ) states of a free atom in the DFT code (1 atoms): 27 s on 8 vCPUs (AMD EPYC).", "HSE06+D3(BJ) single point of a clean slab, for its band edges, in the DFT code (48 atoms): 8 s on one H200."]}